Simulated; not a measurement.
{"series": "On fluorinated β-Ga₂O₃(010), with 11.6 F per nm², one Ga atom takes one PMe₃ after another", "what_changes": "their number", "about": "These values are gathered from the members' own records, and the series may have further members that aren't given here. A pair of members is compared in the methods that have both. The methods disagree on it if two put it in opposite orders, each by more than any stated margin, and it's otherwise too close to tell if one is within that margin. Signs are counted likewise. A percentage is null where the mean size is within the margin. Agreement between methods doesn't show that they're right.", "quantities": [{"quantity": "the energy of the whole removal from this site, in eV", "methods_and_checks": ["A model of a step in thermal atomic layer etching. Materials and reagents are varied systematically, so this pair needn't be a known or workable etch. Each value is the energy of its equation's right side less the left, so a large positive one is a very unfavourable step. What isn't in square brackets is a gas. Each gas is the one written molecule, though some would condense or form dimers, as those of Al and Ga do strongly. Plane-wave PAW DFT, with no zero-point terms. Learned potentials proposed the structures, r²SCAN+rVV10 converged them, and any other method is a single point on those. RPBE has no dispersion term, so can put a state that dispersion binds, as it does a large adsorbed molecule, far too high. This sort of step hasn't been checked against measurements on surfaces. With two or more ligands on the atom, one search alone can miss a far lower form. "], "members": [{"member": "1", "note": "[surface] + PMe₃ → [vacancy] + GaF₃(PMe₃). In r²SCAN+rVV10 the vacancy can heal by 1.2 eV. The whole face can rebuild to a lower form.", "r²SCAN+rVV10": 3.12, "HSE06-D3(BJ)": 2.56, "rev-vdW-DF2": 2.34, "RPBE": 0.82, "ωB97M-V": 3.21}, {"member": "2", "note": "[surface] + 2 PMe₃ → [vacancy] + GaF₃(PMe₃)₂. In r²SCAN+rVV10 the vacancy can heal by 1.2 eV. The whole face can rebuild to a lower form.", "r²SCAN+rVV10": 2.33, "HSE06-D3(BJ)": 1.85, "rev-vdW-DF2": 1.66, "RPBE": 0.47, "ωB97M-V": 2.52}], "agreement": {"margin": 0.03, "all methods but RPBE": {"on_each_member's_sign": {"agree": 2, "disagree": 0}, "on_each_pair's_order": {"agree": 1, "disagree": 0}}, "all methods": {"on_each_member's_sign": {"agree": 2, "disagree": 0}, "on_each_pair's_order": {"agree": 1, "disagree": 0}}, "HSE06-D3(BJ) against r²SCAN+rVV10": {"on_each_member's_sign": {"agree": 2, "disagree": 0}, "on_each_pair's_order": {"agree": 1, "disagree": 0}, "mean_difference": -0.52, "mean_absolute_difference_as_percent_of_the_mean_size": 19.1, "mean_absolute_difference_in_changes_between_members_as_percent_of_their_mean_size": 10.1}, "rev-vdW-DF2 against r²SCAN+rVV10": {"on_each_member's_sign": {"agree": 2, "disagree": 0}, "on_each_pair's_order": {"agree": 1, "disagree": 0}, "mean_difference": -0.725, "mean_absolute_difference_as_percent_of_the_mean_size": 26.6, "mean_absolute_difference_in_changes_between_members_as_percent_of_their_mean_size": 13.9}, "ωB97M-V against r²SCAN+rVV10": {"on_each_member's_sign": {"agree": 2, "disagree": 0}, "on_each_pair's_order": {"agree": 1, "disagree": 0}, "mean_difference": 0.14, "mean_absolute_difference_as_percent_of_the_mean_size": 5.1, "mean_absolute_difference_in_changes_between_members_as_percent_of_their_mean_size": 12.7}, "RPBE against r²SCAN+rVV10": {"on_each_member's_sign": {"agree": 2, "disagree": 0}, "on_each_pair's_order": {"agree": 1, "disagree": 0}, "mean_difference": -2.08, "mean_absolute_difference_as_percent_of_the_mean_size": 76.3, "mean_absolute_difference_in_changes_between_members_as_percent_of_their_mean_size": 55.7}}}]}